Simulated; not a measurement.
{"property": "how strain changes a point defect's energies", "host": "zinc-blende CdTe", "formula": "CdTe", "defect": "Co on a site of Cd", "symbol": "Co_Cd", "method": "Plane-wave PAW DFT, in a supercell of 256 sites with one k-point away from Γ, Gaussian smearing of 0.01 eV and no symmetry, at 0 K and without vibrations, dispersion or spin–orbit coupling. Each charge starts from its own lowest site, structure and spin, which a search of many sites, rebonded shapes and random moves had found in r²SCAN and HSE06, without strain. HSE06 relaxed the atoms to 0.005 eV/Å without strain, and to 0.01 at each strain of the series. DD-r²SCAN and r²SCAN each moved the atoms again, without strain. Each method has its own lattice and elastic constants, and its cutoff's middle is 390 eV in HSE06, 570 eV in DD-r²SCAN and 570 eV in r²SCAN. DD-r²SCAN is a dielectric-dependent global hybrid on r²SCAN, whose 13.3% of exact exchange is the inverse of r²SCAN's optical permittivity. Each relaxed cell was searched for lower electronic states, with an open shell's net spin held. A strained one starts from the unstrained structure and magnetic order, so another form may come lower under strain. Dipoles come from the stress less the perfect supercell's, averaged over the defect's own symmetry.", "known_error": "Against measurements, and as a share of their mean size, HSE06 missed the volumes of 12 dopants in Si, Ge, GaAs and diamond by 20% on average, the pressure shifts of 16 levels in Si, Ge, GaAs and InP by 19%, and the traceless dipoles of 6 defects in Si and diamond by 26%, with every clear sign right. Most of those levels' shifts are largely the band's own. No other host was checked, and so no oxide or nitride.", "definitions": "Strain and stress are positive in tension. The conventional cell's a lies along x and its b in the plane of x and y, and tensors are listed as xx, yy, zz, yz, xz and xy. The elastic dipole is minus the formation energy's slope in the strain, with the atoms' chemical potentials fixed. The relaxation volume is that energy's slope in the pressure, where 1 Å³ is 6.24 meV/GPa. It's the crystal's change of volume at a fixed number of sites. An atom's listed neighbours are only its nearest, and may leave out bonds that are over about a tenth longer. Under biaxial strain the crystal is a film on the named plane with a free face, and under uniaxial stress a bar along the named direction with free sides, both by linear elasticity.", "notes": [], "host_crystal": {"space_group": "F-43m", "a_b_c_Å": {"HSE06": [6.564, 6.564, 6.564], "DD-r²SCAN": [6.542, 6.542, 6.542], "r²SCAN": [6.557, 6.557, 6.557]}, "volume_per_atom_Å3": {"HSE06": 35.35, "DD-r²SCAN": 34.99, "r²SCAN": 35.25}, "bulk_modulus_GPa": {"HSE06": 40, "DD-r²SCAN": 42, "r²SCAN": 40}, "elastic_constants_in_HSE06_GPa": {"C11": 52, "C12": 33, "C44": 20}, "band_gap_eV": {"HSE06": 1.5, "DD-r²SCAN": 1.83, "r²SCAN": 1.17}, "gap_under_pressure_meV_per_GPa": {"HSE06": 86.0, "DD-r²SCAN": 83.1, "r²SCAN": 79.6}}, "states": [{"charge": 0, "net_spin_μB": 3, "structure_in_HSE06": {"point_group_within_0.04_Å": "-43m", "in_words": "One Co has 4 Te at 2.68 Å, and lies on a site of Cd, which in the perfect crystal has 4 neighbours at a mean 2.84 Å. The largest moments, in μB, are 2.63 on Co.", "nearest_atoms_Å": ["Co 0.00 0.00 0.00", "Te -1.54 -1.55 -1.54", "Te 1.54 1.54 -1.55", "Te 1.54 -1.54 1.54", "Te -1.54 1.54 1.54"]}, "Bader_charges_and_volumes_in_HSE06": "Co +0.74 e and 17.3 Å³; the perfect host's Cd +0.63 e and 24.9 Å³; the perfect host's Te -0.63 e and 45.7 Å³", "elastic_dipole_eV": {"HSE06": [-3.9, -3.9, -3.9, 0.0, 0.0, 0.0], "DD-r²SCAN": [-4.2, -4.2, -4.2, 0.0, 0.0, 0.0], "r²SCAN": [-4.8, -4.8, -4.8, 0.0, 0.0, 0.0]}, "relaxation_volume_Å3": {"HSE06": -15.7, "DD-r²SCAN": -16.1, "r²SCAN": -19.3}, "slopes_of_the_formation_energy": {"meV_per_%_of_biaxial_strain": {"(0 0 1)": {"HSE06": 27, "DD-r²SCAN": 28, "r²SCAN": 32}}, "meV_per_%_of_strain_under_uniaxial_stress": {"[1 1 0]": {"HSE06": 14, "DD-r²SCAN": 14, "r²SCAN": 16}}}}], "agreement_of_the_methods": "Each of the defect's volumes and slopes has 3 methods. Of the 3 that aren't close to zero, they agree on every sign, and their range is a median 15% of the largest size.", "series_in_HSE06": {"hydrostatic_pressure": {"volume_change_%": [-1.5, 0.0, 1.5], "pressure_GPa": [0.61, 0.0, -0.57], "band_gap_eV": [1.552, 1.501, 1.45], "charge_0": {"change_in_formation_energy_meV": [-60, 0, 57], "mean_distance_from_Co_to_its_4_nearest_Te_Å": [2.663, 2.676, 2.689]}}, "biaxial_strain_on_(0 0 1)": {"strain_%": [-2.0, -1.0, 0.0, 1.0, 2.0], "stress_GPa": [-0.88, -0.43, 0.0, 0.41, 0.79], "volume_change_per_unit_strain": 0.7, "band_gap_eV": [1.487, 1.497, 1.501, 1.427, 1.356], "charge_0": {"change_in_formation_energy_meV": [-55, -27, 0, 27, 55], "mean_distance_from_Co_to_its_4_nearest_Te_Å": [2.662, 2.67, 2.676, 2.683, 2.691]}}, "uniaxial_stress_along_[1 1 0]": {"strain_%": [-1.0, 0.0, 1.0], "stress_GPa": [-0.42, 0.0, 0.41], "volume_change_per_unit_strain": 0.35, "band_gap_eV": [1.472, 1.501, 1.464], "charge_0": {"change_in_formation_energy_meV": [-14, 0, 14], "mean_distance_from_Co_to_its_4_nearest_Te_Å": [2.673, 2.676, 2.68]}}}, "run_times": ["HSE06 relaxation and search for lower states of the perfect supercell, in the DFT code (256 atoms): 171 s on one H100.", "HSE06 relaxation and search for lower states, in the DFT code (256 atoms): 229 s on one H100.", "HSE06 relaxations and searches for lower states under strain of the perfect supercell, in the DFT code, 3 runs (256 atoms): 313 to 651 s each on one H100.", "HSE06 relaxations and searches for lower states under strain, in the DFT code (256 atoms): 1,417 s on one H100.", "DD-r²SCAN relaxation and search for lower states of the perfect supercell, in the DFT code (256 atoms): 334 s on one H200.", "DD-r²SCAN relaxation and search for lower states, in the DFT code (256 atoms): 429 s on one H100.", "r²SCAN relaxation and search for lower states of the perfect supercell, in the DFT code (256 atoms): 602 s on 32 vCPUs (AMD EPYC).", "r²SCAN relaxation and search for lower states, in the DFT code (256 atoms): 2,651 s on 32 vCPUs (AMD EPYC 9755)."]}